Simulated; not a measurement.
{"reaction": "SiH2Cl2 + HCOOH → SiHCl2OCHO + H2", "what": "Protolysis in the gas: the HCOO of HCOOH takes the place of H on Si, and that leaves with its H.", "about": "One reaction of two uncharged molecules in the gas. The first is a precursor for atomic layer or chemical vapour deposition, a fragment of one or the product of its earlier exchanges, and the other a co-reactant, etchant, by-product or radical that it may meet. Such reactions run where doses overlap, and are only analogues of those on a surface. The reaction was listed by rule, so the same pair may react faster in another way, and its molecules may never have been made. Each is taken as a monomer, though some, such as BH3 and many of Al's, dimerise. Formulas show which atoms are joined, and no multiple bonds.", "method": {"program": "PySCF 2.15.1, in Gaussian basis sets with density fitting. Elements beyond Kr have scalar-relativistic core potentials, and lighter ones no relativity.", "search": "The learned potential OrbMol-v2 searched each molecule's shapes, conformers and spins. It sought the path from random guesses with the bonds half made, and by drawing the free molecules together, and followed each saddle down on both sides. Isomers of one complex are taken to interconvert freely.", "structures": "The lowest few forms of each molecule and the lowest path's saddles were relaxed in ωB97X-D3(BJ), in def2-TZVP with def2-SVP on C and H. So were that path's intermediates, and the reactants' complex and the deepest one where the potential binds them by over 34 kJ/mol, in one whole spin. That functional also gave the harmonic vibrations (by finite differences), the dipoles, the Mayer bond orders and the Hirshfeld charges, whose free atoms are spherical, spin-restricted Hartree–Fock ones.", "energies": "Single points on those structures in def2-TZVPD, with no counterpoise correction. ωB97M-V is the main method, and each molecule has the spin that is lowest in it. Open shells are unrestricted, and so is a singlet saddle, pair's complex or molecule with a partly filled d shell, where ωB97X-D3(BJ) finds that lower. Those states were tested for stability only in that functional, from which the others start. The d⁰ molecules of Cr, Ru and Os were tested too, unless a doubt says otherwise, but are taken as open shells only where all four functionals prefer that by 8 kJ/mol or more, since exact exchange favours it. Other singlet molecules are restricted and untested. r²SCAN has no exact exchange, and usually puts barriers too low. Spin–orbit coupling is left out, but for the levels of free O, OH and halogen atoms, which are from separate first-order PBE0 runs in our DFT code.", "CCSD(T)": "On restricted Hartree–Fock orbitals with a frozen core, in def2-TZVPP, plus MP2's change on going to def2-QZVPP. It isn't extrapolated to a complete basis. Transition metals' outer s and p shells, and the d shells of Ga to Br and In to I, are correlated in these valence bases with no counterpoise correction, which overbinds their saddles and complexes (by up to 26 kJ/mol, or 39%, in a few tests in MP2).", "thermal_terms": "Ideal gases at 1 bar, of rigid rotors with unscaled harmonic vibrations, each in one conformer. The entropy of modes under about 100 cm⁻¹ is damped by Grimme's formula. All the methods share these terms.", "rates": "Transition-state theory from the free reactants over each saddle, with Eckart's tunnelling. That is in series with their meeting, as hard spheres 5 Å across, and with the products' parting, by detailed balance with such a meeting (or for a single product, with its falling apart at kT/h). They're forward rates, in the limit of high pressure, with any complex in a steady state. An error of 10 kJ/mol changes one eightfold at 300 °C. The shared entropies' error can be tenfold too, and isn't in the spread."}, "known_errors": ["Against measurements on small molecules, ωB97M-V missed three of our five marks. Its reaction enthalpies are off by 7 kJ/mol on average (8%) in 27 cases with no transition metal, which passed, and by 20 (24%) in 14 with one, which missed. Its 16 rates of abstraction are off threefold on average, which passed. Its 12 other rates are off twentyfold, and their changes between like cases by 106%, which missed. The worst are its only two of transition metals: Ti(NMe2)4 with NH3 is ten million times too slow, for no known reason, and Fe(CO)4 with H2, which changes spin, 20,000 times too fast. Its 20 activation energies are off by 7 kJ/mol (42%), which missed. In that order CCSD(T), which lacks that Ti case, is off by 6%, 16%, elevenfold, eightfold and 21%. Four more cases have no calculated rate. Nearly all the rates are of silanes and germanes, and none is of Mo, W, Ru, Rh or Ir, nor of an exchange between centres, a silylation, an addition to an oxo or a transfer of O.", "In 47 random cases with a rate, most of them small, a separate search from other random starts gave one over ten times higher in 1 (2%), by 300,000 times, and over ten times lower in 2.", "DFT refines only the potential's lowest saddle for a stage, unless that fails. "], "molecules": {"SiH2Cl2": {"spin": "singlet", "reacting_bonds": ["Si–H 1.47 Å, order 0.94"], "charges_e": ["Si +0.35"], "dipole_D": 1.23, "symmetry_number": 2}, "HCOOH": {"spin": "singlet", "reacting_bonds": ["H–O 0.97 Å, order 0.95"], "dipole_D": 1.52, "symmetry_number": 1}, "SiHCl2OCHO": {"spin": "singlet", "reacting_bonds": ["Si–O 1.67 Å, order 1.04; summed over that group's 2 donor atoms, 1.11"], "charges_e": ["Si +0.41"], "dipole_D": 1.41, "symmetry_number": 1}, "H2": {"spin": "singlet", "reacting_bonds": ["H–H 0.76 Å, order 1.00"], "dipole_D": 0.0, "symmetry_number": 2}}, "reaction_enthalpy_at_298_K_kJ_mol": {"ωB97M-V": -80.3, "PW6B95-D3(BJ)": -77.9, "PBE0-D3(BJ)": -70.7, "r²SCAN-D4": -83.2, "CCSD(T)": -81.0, "range": "12.5 kJ/mol, 16% of their mean size", "signs": "agree"}, "of_which_zero_point_kJ_mol": -19.2, "reaction_entropy_at_298_K_J_mol_K": -38.4, "ωB97M-V_reaction_free_energy_at_1_bar_kJ_mol": {"100 °C": -65.7, "200 °C": -62.0, "300 °C": -58.6, "400 °C": -55.5}, "paths": [{"whole_spin": "singlet", "tries": 192, "path": "The lowest found. A lower one may exist.", "stages": [{"saddle_between": "the reactants' complex and the products' complex, by descents in DFT", "imaginary_mode_cm-1": "924i", "enthalpy_over_the_free_reactants_at_298_K_kJ_mol": {"ωB97M-V": 89.6, "PW6B95-D3(BJ)": 86.3, "PBE0-D3(BJ)": 75.8, "r²SCAN-D4": 67.6, "CCSD(T)": 95.8, "range": "28.2 kJ/mol, 34% of their mean size", "signs": "agree"}, "of_which_zero_point_kJ_mol": -2.4, "entropy_at_298_K_J_mol_K": -167.1, "parting": ["Si–H 1.64 Å, order 0.55", "H–O 1.19 Å, order 0.49"], "forming": ["Si–O 1.81 Å, order 0.77; summed over that group's 2 donor atoms, 0.80", "H–H 1.02 Å, order 0.40"], "other_bonds_between_the_two": ["Si–H 2.26 Å, order 0.14"], "charge_on_the_first_reactants_atoms_e": -0.15, "structure_Å": "Cl 0.00 0.00 0.00; Si -0.71 -0.70 -1.82; H 0.14 0.13 -2.68; H -1.61 -1.70 -0.88; Cl -2.54 -0.17 -2.65; O 0.09 -2.17 -2.52; C -0.18 -3.39 -2.24; H 0.41 -4.16 -2.77; O -1.05 -3.75 -1.42; H -1.45 -2.70 -1.05"}]}], "rates": {"°C": [100, 200, 300, 400], "log10_rate_constant_cm3_per_molecule_and_s": {"ωB97M-V": [-27.5, -24.9, -23.1, -21.8], "PW6B95-D3(BJ)": [-27.0, -24.5, -22.8, -21.6], "PBE0-D3(BJ)": [-25.6, -23.3, -21.8, -20.8], "r²SCAN-D4": [-24.4, -22.4, -21.1, -20.1], "CCSD(T)": [-28.4, -25.5, -23.7, -22.3], "range": [4.0, 3.1, 2.6, 2.2]}, "ωB97M-V_log10_chance_per_collision": [-18.1, -15.5, -13.8, -12.6], "ωB97M-V_limited_at_300_°C_by": "a saddle", "ωB97M-V_tunnelling_factor_at_the_highest_saddle": [1.8, 1.4, 1.3, 1.2]}, "run_times": ["search over shapes, conformers and spins, with the learned potential OrbMol-v2, 4 runs (2 to 8 atoms): 12 to 34 s each on 4 vCPUs (AMD EPYC, Intel Xeon).", "ωB97X-D3(BJ) relaxations and vibrations, and single points in four functionals, in PySCF, 3 runs (2 to 5 atoms): 8 to 66 s each on 4 vCPUs (AMD EPYC).", "ωB97X-D3(BJ) relaxations and vibrations, and single points in four functionals, in PySCF (8 atoms): 301 s on 8 vCPUs (AMD EPYC).", "search for a reaction's path, with the learned potential OrbMol-v2, 2 runs (10 atoms): 241 to 392 s each on 16 vCPUs (AMD EPYC).", "ωB97X-D3(BJ) saddle search and vibrations, and single points in four functionals, in PySCF (10 atoms): 900 s on 8 vCPUs (AMD EPYC).", "CCSD(T) in a triple-zeta basis, and MP2 in that and a quadruple-zeta one, in PySCF, 2 runs (8 to 10 atoms): 428 to 556 s each on 8 vCPUs (AMD EPYC).", "CCSD(T) in a triple-zeta basis, and MP2 in that and a quadruple-zeta one, in PySCF, 3 runs (2 to 5 atoms): 4 to 63 s each on 4 vCPUs (AMD EPYC)."]}